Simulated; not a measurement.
{"formula": "FrCuAlF6", "space_group": "Imma", "property": "refractive index and optical absorption", "method": {"name": "r²SCAN by independent particles, moved to HSE06's gap, without excitons, local fields, phonons or spin–orbit coupling", "program": "dft", "known_error": "We have no test on magnets, and in our tests on 54 other crystals with direct gaps over 1.2 eV, it missed the refractive index measured below the gap by 3% on average."}, "notes": ["The onsets share the error of HSE06's gap. In our tests on 44 magnetic insulators of 3d metals, HSE06 missed the measured gap, mostly an edge of absorption, by 0.7 eV on average, and was usually too wide.", "Coordinates of k are in the reciprocal axes of the conventional cell.", "The remaining notes are on the crystal's structure and ground state.", "Nearly all the compounds of Fr from which the hull is built are copies of like elements' compounds, so a missing competing phase is likelier than usual.", "r²SCAN can choose the wrong magnetic order, or give one to a crystal that really has none."], "caution": "Some of these results are doubtful; see the notes after them.", "structure": {"cell": {"a": 7.081, "b": 7.161, "c": 10.328}, "sites": [["Fr", "4e", 0, 0.25, 0.6293], ["Cu", "4c", 0.25, 0.25, 0.25], ["Al", "4a", 0, 0, 0], ["F", "4e", 0, 0.25, 0.3169], ["F", "4e", 0, 0.25, 0.9548], ["F", "16j", 0.1797, 0.041, 0.1187]], "relaxed_in": "r²SCAN", "starting_structure": "a guess, made by putting other elements into another crystal's structure, with its cell estimated from like compounds, by learned potentials and a fit to DFT's volumes"}, "values": {"refractive_index_at_long_wavelengths": 1.47, "electronic_permittivity": 2.17, "refractive_index_at_589_nm": 1.48, "refractive_index_at_589_nm_by_polarisation": {"along a": 1.51, "along b": 1.46, "along c": 1.47}, "birefringence_at_long_wavelengths": 0.04, "birefringence_at_589_nm": 0.044, "abbe_number": 93, "onset_of_direct_absorption_at_1_per_μm_eV": 5.4, "onset_above_band_gap_eV": 0.75, "onset_of_direct_absorption_at_10_per_μm_eV": 6.28, "direct_absorption_at_589_nm_per_μm": 0, "efficiency_of_an_ideal_solar_cell_0.5_μm_thick_by_direct_absorption_percent": 0.0}, "ground_state": {"method": "r²SCAN", "program": "dft", "energy_above_hull_meV_per_atom": 0, "magnetic_order": "antiferromagnetic"}, "notes_on_the_results": {"notes": ["Every transition is moved up by 3.46 eV, which makes the least direct gap 4.68 eV, as in HSE06. The band gap in HSE06 is 4.65 eV, and without phonons nothing is absorbed between the two.", "The transition across r²SCAN's least direct gap, at a point near k = (0.55, 0, 0), is forbidden or nearly so: its Kane energy 2|p|²/m is under 0.01 eV. No transition at that point up to 3.0 eV higher has a mean Kane energy of 1 eV.", "Direct absorption that is under 1 per μm, but can still matter in a thick piece, begins at the least direct gap of 4.68 eV.", "Some polarisation reaches 1 per μm at 5.39 eV, and each has done so by 6.17 eV. But they don't all reach it at once until 6.36 eV. By axis, it is first reached at 6.16 eV along a, 5.39 eV along b and 5.39 eV along c.", "Up to 12 eV, the mean ε₂, smoothed by 0.1 eV, has peaks of 0.60 at 6.7 eV, 0.48 at 7.9 eV and 0.30 at 9.4 eV.", "The shift exceeds the gap that it corrects, so the strength of the absorption near the edge is uncertain. Where that absorption is strong, the index is uncertain too, even at long wavelengths. In a magnet one shift for all transitions is crude, and those within an ion's own shell, which colour many such crystals, are missing.", "The remaining notes are on the crystal's structure and ground state.", "Without a U, the gap in r²SCAN of a compound with moments on an open d shell can be several times too narrow."]}, "run_times": {"this_property": ["HSE06 single point with band energies (18 atoms, 3×3×3 k-mesh, bands at 6 k-points, spin-polarised): 27 s on 32 vCPUs (Intel Xeon).", "r²SCAN single point with independent-particle optics, 2 runs (18 atoms, 144 k-points, spin-polarised): 58 s (1 k-point for the optics, 24 empty bands) and 16 min (56 empty bands, k·p interpolation between the k-points) on 16 vCPUs (Intel Xeon).", "Together these used 4.8 vCPU-hours."]}}